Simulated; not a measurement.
{"formula": "Sc3AgAl3Sn2", "space_group": "P-62m", "property": "plasma frequency and Fermi velocity", "method": {"name": "r²SCAN", "program": "The DFT code and BoltzTraP2 26.3.1", "known_error": "In our tests on 28 metals, its plasma frequencies missed the measured ones by 13% in the median and were mostly too high, most of all in the magnets Fe and FeSn, at 1.7 and 2.6 times the measured."}, "notes": ["BoltzTraP2 interpolated the bands from 126 irreducible k-points. The sums over the Fermi surface are at 300 K, without spin–orbit coupling. The plasma frequency is Drude's, unscreened. All electrons are taken to have one mean free path λ, which isn't calculated. Correlations that make electrons heavier are left out."], "values": {"plasma_frequency_eV": 3.41, "rms_fermi_velocity_1e5_m_per_s": 4.49, "resistivity_times_mean_free_path_1e-16_ohm_m2": 19.5, "lowest_plasma_frequency_eV": 2.74, "highest_plasma_frequency_eV": 3.71, "resistivity_times_mean_free_path_along_best_axis_1e-16_ohm_m2": 16.8, "resistivity_times_mean_free_path_along_worst_axis_1e-16_ohm_m2": 28.9}, "structure": {"cell": {"a": 7.071, "c": 4.179}, "sites": [["Sc", "3f", 0.4015, 0, 0], ["Ag", "1a", 0, 0, 0], ["Al", "3g", 0.7671, 0, 0.5], ["Sn", "2d", "1/3", "2/3", 0.5]], "relaxed_in": "r²SCAN", "starting_structure": "a guess, made by putting other elements into a known structure and scaling its cell"}, "ground_state": {"method": "r²SCAN", "program": "dft", "energy_above_hull_meV_per_atom": 68, "magnetic_order": "none"}, "notes_on_the_results": {"notes": ["The plasma frequency is 3.71 eV in the ab plane and 2.74 along c, with a root mean square of 3.41. On their own k-mesh, these sums have 0.44 states per eV and atom at the Fermi level.", "The resistivity times λ is 16.8 × 10⁻¹⁶ Ω m² in the ab plane and 28.9 along c, with a harmonic mean of 19.5."]}, "run_times": {"this_property": ["r²SCAN single point with band energies (9 atoms, 360 k-points, bands at 48 k-points): 26 s on 4 vCPUs (AMD EPYC).", "r²SCAN single point with band energies, 2 runs (9 atoms, 360 k-points): 10 s (bands at 126 k-points) and 17 s (bands at 320 k-points) on 16 vCPUs (Intel Xeon).", "BoltzTraP2, band interpolation and Boltzmann transport, 2 runs (9 atoms): 3 s (5 bands, 48 irreducible k-points) and 3 s (7 bands, 126 irreducible k-points) on 4 vCPUs (Intel Xeon).", "Together these used 9.3 vCPU-minutes."]}}